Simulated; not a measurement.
{"formula": "AgW2O2F9", "space_group": "P2/c", "property": "effective masses", "method": {"name": "r²SCAN+rVV10 without spin–orbit coupling or phonons, as the bare bands' conductivity masses, averaged over each edge's carriers at 300 K", "program": "The DFT code and BoltzTraP2 26.3.1"}, "notes": ["The layers lie in the ab plane.", "A carrier's mass is the harmonic mean over directions.", "The distance to the next band is the least at one k-point, among the states within 0.1 eV of the edge.", "A density-of-states mass gives the effective density of states at 300 K, and can lie under the conductivity mass where a band isn't parabolic.", "Spin–orbit coupling on its heavy atoms can change the masses markedly.", "Values are capped at 50 mₑ. A heavier mass is only rough, and the interpolation's noise can make it far too light.", "Coordinates of k are in the reciprocal axes of the conventional cell.", "The remaining notes are on the crystal's structure and ground state.", "r²SCAN+rVV10 puts Cu's and Ag's filled d levels too high, so such a compound's gap is typically 1 to 2 eV too narrow, and can close.", "With spin–orbit coupling a gap in r²SCAN+rVV10 is usually too narrow, so it needn't be nearer the real one than the gap without."], "caution": "Some of these results are doubtful; see the notes after them.", "values": {"electron_mass_mₑ": 12, "electron_masses_by_direction_mₑ": {"along b": 6.0, "at 19° from [10−1]": 14, "at 33° from [101]": "over 50"}, "electron_mass_within_layers_mₑ": 9.2, "electron_density_of_states_mass_mₑ": 12, "effective_density_of_conduction_states_at_300_K_per_cm3": 1.1e+21, "conduction_bottom_at": "zone-boundary point k = (0.5, 0.5, 0)", "distance_to_the_next_conduction_band_eV": 0.0, "hole_mass_mₑ": 43, "hole_masses_by_direction_mₑ": {"along a": 28, "along b": 30, "normal to the ab plane": "over 50"}, "hole_mass_within_layers_mₑ": 29, "hole_density_of_states_mass_mₑ": 31, "effective_density_of_valence_states_at_300_K_per_cm3": 4.4e+21, "valence_top_at": "zone-boundary point k = (0.5, 0.5, 0)", "distance_to_the_next_valence_band_eV": 0.0}, "structure": {"cell": {"a": 5.22, "b": 4.872, "c": 14.973, "beta": 104.08}, "sites": [["Ag", "2e", 0, 0.1601, 0.25], ["W", "4g", 0.3609, 0.2738, 0.6124], ["O", "4g", 0.2519, 0.3981, 0.5053], ["F", "2f", 0.5, 0.8959, 0.25], ["F", "4g", 0.1012, 0.4122, 0.6682], ["F", "4g", 0.1712, 0.0558, 0.1006], ["F", "4g", 0.3427, 0.0812, 0.9012], ["F", "4g", 0.4228, 0.4362, 0.3334]], "relaxed_in": "r²SCAN+rVV10", "starting_structure": "a guess, made by putting other elements into another crystal's structure, and relaxing or resizing it with learned potentials"}, "ground_state": {"method": "r²SCAN+rVV10", "program": "dft", "energy_above_hull_meV_per_atom": 0, "magnetic_order": "none"}, "notes_on_the_results": {"notes": ["Electrons, whose edge lies at the zone-boundary point k = (0.5, 0.5, 0): 6.01 mₑ along b, 13.5 at 19° from [10−1] and 56 at 33° from [101], with a harmonic mean of 11.6. Within the layers the mass runs from 6.01 mₑ along b to 19.4 along a, with a harmonic mean of 9.18. Their density-of-states mass, with all bands and valleys, is 12.2 mₑ. At the edge's own wavevector, the next band lies 0.06 eV higher. Among the states within 0.1 eV of the edge, that vertical distance falls to zero.", "Holes, whose edge lies at the zone-boundary point k = (0.5, 0.5, 0): 28.3 mₑ along a, 29.8 along b and 3600 normal to the ab plane, with a harmonic mean of 43.4. Within the layers the mass runs from 28.3 mₑ along a to 29.8 along b, with a harmonic mean of 29.0. Their density-of-states mass, with all bands and valleys, is 31.4 mₑ. Two bands meet at the edge, to within 5 meV."], "on_the_method": {"known_error": "We have no test on bands as narrow as its electrons' and holes', whose masses depend strongly on the functional, and whose real carriers often hop as small polarons."}}, "run_times": {"this_property": ["r²SCAN+rVV10 single point with band energies, 5 runs (28 atoms, 32 k-points): from 10 s (bands at 19 k-points) to 54 s (bands at 320 k-points) on 16 vCPUs (AMD EPYC), summing to 2.3 min.", "BoltzTraP2, band interpolation and Boltzmann transport (28 atoms, 14 bands, 202 irreducible k-points): 6 s on 4 vCPUs (AMD EPYC).", "Together these used 37 vCPU-minutes."]}}